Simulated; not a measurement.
{"material": "Fd-3m La₂Zr₂O₇(110) on P2₁3 FeSi(110)", "family": "junctions of semiconductors and insulators", "design": {"substrate": "FeSi", "film": "La2Zr2O7", "fit": 1}, "method": "One abrupt interface between two stoichiometric slabs in vacuum, at 0 K, with the film strained to the substrate. Indices are on the axes of each space group's standard setting. Each crystal was relaxed beforehand in r²SCAN+rVV10 in VASP. The learned potential PET-MAD ranked its faces and endings, and with D3 chose the arrangement, and but for magnetic metals and some other magnets set the film's thinning and inner displacements and each slab's far face, which DFT holds as they are. r²SCAN+rVV10 in our DFT code (PAW, 480 eV, dipole correction) relaxed up to 6 Å on each side of the interface, and the same atoms of each slab alone, for up to three pairs of endings. The values are those of the pair with the highest work of separation less the cost of its two cuts, which is the potential's less what the bare slabs gain in DFT. Band edges are those of the unstrained bulk crystals in HSE06, plus any spin–orbit shift from r²SCAN in VASP, lined up by the atoms' potentials in each slab's middle, and followed to the interface along any field there.", "check_against_measurements": {"summary": "The valence offsets were compared with published measurements on 103 pairs, whatever face was measured, and the conduction offsets on 40, many of them derived from measured gaps. They were 0.91 and 0.93 eV off (root mean square). Half of the valence offsets were within 0.38 eV, but 19 missed by over 1 eV, and the worst by 3.9 eV. Sorted afterwards, those with a face that is said to be made neutral by a partly filled plane, or with a warning of a field, did no better than predicting no change, and those with a gap of over 6 eV were about 1.2 eV off. The work and the dipole are unchecked. About a fifth of the library was added after this comparison: most of its magnets, ordered alloys and semimetals, every crystal of over 24 atoms, and those with Pr, Nd or a noble gas.", "properties": {"valence offset": {"bar": "missed, with a mean error in a change of 0.92 eV, against a bar of 0.35 and 1.76 for predicting no change", "least_change_taken_as_resolved": "0.95 eV"}, "conduction offset": {"bar": "missed, with a mean error in a change of 0.70 eV, against a bar of 0.35 and 1.42 for predicting no change", "least_change_taken_as_resolved": "0.95 eV"}}}, "known_limit": "Our DFT code often warns that a k-mesh, which is shifted off Γ, lacks the crystal's symmetry. For 107 bulk crystals with that warning, the HSE06 gaps were within 0.1 eV of VASP's. Its effect on the slabs is untested.", "warnings": ["FeSi is taken to have no magnetic order, and so has no spin here, whether or not r²SCAN would give it a moment.", "Nothing tests how far the two crystals would react in time, or whether this interface could be grown. Other faces, endings or oxygen contents can give very different values."], "caution": "Some of these results are doubtful; see the notes after them.", "substrate": {"formula": "FeSi", "space_group": "P2_13", "lattice_lengths_A": [4.399, 4.399, 4.399], "face": "(110)", "cells_in_the_ending": 1, "outer_planes_before_relaxing": "Si, FeSi at 0.6 Å, Fe₂ at 1.3 Å, FeSi at 2.1 Å", "on_the_relaxed_bare_face": "each element's outermost atom lies at a depth of 0.0 Å for Si and 0.6 Å for Fe", "hse06_gap_eV": 1.46, "r2scan_rvv10_gap_without_spin_orbit_coupling_eV": 0.33, "spin_orbit_coupling_included": false, "bare_ionisation_energy_eV": 5.95, "bare_electron_affinity_eV": 4.5}, "film": {"formula": "La2Zr2O7", "space_group": "Fd-3m", "lattice_lengths_A": [10.784, 10.784, 10.784], "face": "(110)", "cells_in_the_ending": 1, "outer_planes_before_relaxing": "O₂, LaZr at 0.3 Å, O₂ at 0.7 Å, La₂Zr₂O₆ at 2.2 Å (the cut goes through a plane of O₄, and leaves it partly filled, with O₂)", "on_the_relaxed_bare_face": "each element's outermost atom lies at a depth of 0.0 Å for O, 0.2 Å for La and 0.3 Å for Zr", "note": "The lattice lengths are the unstrained crystal's, and the bare levels the strained film's.", "hse06_gap_eV": 5.55, "r2scan_rvv10_gap_without_spin_orbit_coupling_eV": 4.49, "spin_orbit_coupling_included": true, "bare_ionisation_energy_eV": 6.65, "bare_electron_affinity_eV": 1.11}, "fit": "1 cell of La₂Zr₂O₇(110) on 3 of FeSi(110), with [1-10] along [1-11], in 82.1 Å² and 302 atoms; the film is strained by −0.1% and −0.1% in the plane and +0.2% along its normal", "values": {"valence_offset_eV": -2.8, "conduction_offset_eV": 1.29, "work_of_separation_J_per_m2": 1.05, "shortest_distance_across_A": 1.65, "interface_dipole_eV": -2.1, "alignment": "straddling (type I), with the lower conduction edge in FeSi and the higher valence edge in FeSi"}, "standard_errors": {}, "definitions": {"valence_offset_eV": "The film's valence edge less the substrate's.", "conduction_offset_eV": "The film's conduction edge less the substrate's.", "work_of_separation_J_per_m2": "The energy to part the interface into two relaxed slabs, with the film still strained.", "shortest_distance_across_A": "The shortest distance between an atom of the substrate and one of the film.", "interface_dipole_eV": "How far joining raises the film's levels against the substrate's, from where a common vacuum level puts them."}, "search": ["the learned potential PET-MAD, with D3's dispersion, relaxed 32 placings, and has a work of separation of 1.08 J/m² for this one", "FeSi ends, before relaxing and in one cell of its face, in Si, FeSi at 0.6 Å, Fe₂ at 1.3 Å, FeSi at 2.1 Å", "La₂Zr₂O₇ ends, before relaxing and in one cell of its face, in O₂, LaZr at 0.3 Å, O₂ at 0.7 Å, La₂Zr₂O₆ at 2.2 Å (the cut goes through a plane of O₄, and leaves it partly filled, with O₂)"], "other_endings": [], "bonding": "shortest distance across 1.65 Å (O–Si, the film's atom first); contacts within 1.17 times their covalent radii and 0.7 Å of both atoms' shortest: O–Si 2.4 per nm² at 1.65–1.77 Å, O–Fe 2.4 per nm² at 2.10–2.12 Å, Zr–Fe 2.4 per nm² at 2.76–3.36 Å, Zr–Si 1.2 per nm² at 2.98 Å, La–Fe 2.4 per nm² at 3.12–3.35 Å, La–Si 3.7 per nm² at 3.46–3.57 Å", "structure": {"cell_A": [[4.399, 6.221, 0.0], [-8.797, 6.221, 0.0], [0.0, 0.0, 60.48]], "symbols": "Si Fe Si Fe Fe Fe Si Si Si Fe Si Fe Fe Fe Si Si Si Fe Si Fe Fe Fe Si Si Si Fe Si Fe Fe Fe Si Si Si Fe Si Fe Fe Fe Si Si Si Fe Si Fe Fe Fe Si Si Si Fe Si Fe Fe Fe Si Si Si Fe Si Fe Fe Fe Si Si Si Fe Si Fe Fe Fe Si Si Si Fe Si Fe Fe Fe Si Si Si Fe Si Fe Fe Fe Si Si Si Fe Si Fe Fe Fe Si Si Si Fe Si Fe Fe Fe Si Si Si Fe Si Fe Fe Fe Si Si Si Fe Si Fe Fe Fe Si Si Si Fe Si Fe Fe Fe Si Si Si Fe Si Fe Fe Fe Si Si Si Fe Si Fe Fe Fe Si Si Si Fe Si Fe Fe Fe Si Si Si Fe Si Fe Fe Fe Si Si Si Fe Si Fe Fe Fe Si Si Si Fe Si Fe Fe Fe Si Si Si Fe Si Fe Fe Fe Si Si Si Fe Si Fe Fe Fe Si Si O O La Zr O O La La Zr Zr O O O O O O O O O O La La Zr Zr O O O O La La Zr Zr O O O O O O O O O O La La Zr Zr O O O O La La Zr Zr O O O O O O O O O O La La Zr Zr O O O O La La Zr Zr O O O O O O O O O O La La Zr Zr O O O O La La Zr Zr O O O O O O O O La Zr O O", "substrate_atoms": 192, "positions_from_the_learned_potential_A": [[-1.74, 6.09, 7.75], [-3.93, 11.78, 8.33], [-2.65, 9.9, 8.35], [-0.47, 9.41, 8.98], [-2.67, 7.75, 9.14], [-6.1, 5.34, 9.89], [-0.42, 7.24, 9.66], [-3.99, 10.91, 10.41], [-1.79, 9.3, 10.79], [-3.92, 8.62, 11.35], [-2.6, 6.81, 11.36], [-0.49, 6.23, 12.07], [-2.69, 10.88, 12.24], [-1.71, 8.47, 12.91], [-4.8, 4.09, 12.92], [-4.0, 7.78, 13.48], [-1.8, 6.22, 13.9], [-3.9, 11.74, 14.46], [-2.6, 9.9, 14.46], [-0.5, 9.33, 15.17], [-2.7, 7.78, 15.32], [-6.1, 5.37, 16.02], [-0.4, 7.21, 16.02], [-4.0, 10.89, 16.59], [-1.8, 9.33, 17.01], [-3.9, 8.63, 17.57], [-2.6, 6.79, 17.57], [-0.5, 6.22, 18.28], [-2.7, 10.89, 18.43], [-1.7, 8.48, 19.13], [-4.8, 4.1, 19.13], [-4.0, 7.78, 19.7], [-1.8, 6.22, 20.12], [-3.9, 11.74, 20.68], [-2.6, 9.9, 20.68], [-0.5, 9.33, 21.39], [-2.7, 7.78, 21.54], [-6.1, 5.37, 22.24], [-0.4, 7.21, 22.24], [-4.0, 10.89, 22.81], [-1.8, 9.33, 23.23], [-3.9, 8.63, 23.79], [-2.6, 6.79, 23.79], [-0.5, 6.22, 24.5], [-2.7, 10.89, 24.65], [-1.7, 8.48, 25.35], [-4.8, 4.1, 25.35], [-4.0, 7.78, 25.92], [-1.8, 6.22, 26.34], [-3.91, 11.74, 26.89], [-2.6, 9.89, 26.9], [-0.48, 9.32, 27.59], [-2.69, 7.77, 27.76], [-6.1, 5.33, 28.4], [-0.38, 7.19, 28.47], [-4.0, 10.88, 29.01], [-1.79, 9.3, 29.42], [-3.9, 8.65, 29.99], [-2.6, 6.77, 30.08], [-4.96, 6.22, 30.66], [-2.67, 10.86, 30.83], [-1.76, 8.46, 31.53], [-4.86, 4.09, 31.48], [-3.86, 7.59, 32.04], [-6.14, 6.09, 7.75], [0.47, 5.55, 8.33], [1.75, 3.68, 8.35], [-4.87, 9.41, 8.98], [-7.07, 7.75, 9.14], [2.7, 5.34, 9.89], [-4.82, 7.24, 9.66], [0.41, 4.69, 10.41], [-6.19, 9.3, 10.79], [0.48, 2.4, 11.35], [-7.0, 6.81, 11.36], [-4.89, 6.23, 12.07], [1.71, 4.66, 12.24], [-6.11, 8.47, 12.91], [-4.8, 10.31, 12.92], [0.4, 1.56, 13.48], [-6.2, 6.22, 13.9], [0.5, 5.52, 14.46], [1.8, 3.68, 14.46], [-4.9, 9.33, 15.17], [-7.09, 7.78, 15.32], [2.7, 5.37, 16.02], [-4.8, 7.21, 16.02], [0.4, 4.67, 16.59], [-6.2, 9.33, 17.01], [0.5, 2.41, 17.57], [-7.0, 6.79, 17.57], [-4.9, 6.22, 18.28], [1.7, 4.67, 18.43], [-6.1, 8.48, 19.13], [-4.8, 10.32, 19.13], [0.4, 1.56, 19.7], [-6.2, 6.22, 20.12], [0.5, 5.52, 20.68], [1.8, 3.68, 20.68], [-4.9, 9.33, 21.39], [-7.09, 7.78, 21.54], [2.7, 5.37, 22.24], [-4.8, 7.21, 22.24], [0.4, 4.67, 22.81], [-6.2, 9.33, 23.23], [0.5, 2.41, 23.79], [-7.0, 6.79, 23.79], [-4.9, 6.22, 24.5], [1.7, 4.67, 24.65], [-6.1, 8.48, 25.35], [-4.8, 10.32, 25.35], [0.4, 1.56, 25.92], [-6.2, 6.22, 26.34], [0.49, 5.52, 26.9], [1.8, 3.69, 26.9], [-4.9, 9.32, 27.59], [-7.1, 7.79, 27.73], [2.68, 5.37, 28.46], [-4.78, 7.18, 28.45], [0.41, 4.71, 29.01], [-6.2, 9.28, 29.42], [0.44, 2.41, 30.1], [-7.02, 6.8, 29.8], [3.97, 6.2, 30.67], [1.71, 4.55, 30.79], [-6.07, 8.36, 31.52], [-4.79, 10.27, 31.48], [-7.36, 6.55, 32.06], [2.65, 6.09, 7.75], [-3.93, 5.55, 8.33], [-2.65, 3.68, 8.35], [-0.47, 3.19, 8.98], [1.73, 7.75, 9.14], [-1.7, 5.34, 9.89], [-0.42, 1.02, 9.66], [-3.99, 4.69, 10.41], [-1.79, 3.08, 10.79], [0.48, 8.62, 11.35], [1.8, 6.81, 11.36], [3.91, 6.23, 12.07], [-2.69, 4.66, 12.24], [-1.71, 2.25, 12.91], [-0.4, 4.09, 12.92], [0.4, 7.78, 13.48], [2.6, 6.22, 13.9], [-3.9, 5.52, 14.46], [-2.6, 3.68, 14.46], [-0.5, 3.11, 15.17], [1.7, 7.78, 15.32], [-1.7, 5.37, 16.02], [-0.4, 0.99, 16.02], [-4.0, 4.67, 16.59], [-1.8, 3.11, 17.01], [0.5, 8.63, 17.57], [1.8, 6.79, 17.57], [3.9, 6.22, 18.28], [-2.7, 4.67, 18.43], [-1.7, 2.26, 19.13], [-0.4, 4.1, 19.13], [0.4, 7.78, 19.7], [2.6, 6.22, 20.12], [-3.9, 5.52, 20.68], [-2.6, 3.68, 20.68], [-0.5, 3.11, 21.39], [1.7, 7.78, 21.54], [-1.7, 5.37, 22.24], [-0.4, 0.99, 22.24], [-4.0, 4.67, 22.81], [-1.8, 3.11, 23.23], [0.5, 8.63, 23.79], [1.8, 6.79, 23.79], [3.9, 6.22, 24.5], [-2.7, 4.67, 24.65], [-1.7, 2.26, 25.35], [-0.4, 4.1, 25.35], [0.4, 7.78, 25.92], [2.6, 6.22, 26.34], [-3.9, 5.51, 26.9], [-2.59, 3.68, 26.91], [-0.5, 3.11, 27.63], [1.71, 7.78, 27.76], [-1.71, 5.37, 28.46], [-0.43, 0.99, 28.49], [-3.99, 4.67, 29.03], [-1.78, 3.07, 29.51], [0.53, 8.66, 29.99], [1.83, 6.79, 30.28], [-0.46, 6.3, 30.68], [-2.72, 4.66, 30.85], [-1.81, 2.33, 31.78], [-0.5, 4.18, 31.38], [0.37, 7.92, 32.13], [-7.73, 6.81, 52.72], [-5.76, 9.58, 52.73], [3.05, 5.96, 52.5], [1.14, 2.63, 52.4], [0.75, 4.73, 52.17], [-0.97, 2.29, 52.17], [-4.49, 8.97, 50.72], [-6.72, 5.82, 50.71], [-0.04, 5.68, 50.56], [-2.13, 2.73, 50.55], [-4.71, 11.43, 50.68], [-4.63, 6.71, 50.58], [-1.85, 4.74, 50.62], [1.54, 7.01, 50.85], [-7.09, 8.45, 50.57], [-2.17, 9.63, 50.64], [0.84, 4.79, 49.03], [-1.02, 6.91, 49.18], [-3.62, 3.23, 49.17], [-1.0, 2.19, 49.03], [-3.41, 5.85, 48.88], [3.29, 5.77, 48.64], [1.05, 2.69, 48.65], [-1.27, 8.99, 48.87], [-7.65, 6.88, 48.4], [-5.8, 4.79, 48.37], [-3.21, 8.44, 48.37], [-5.8, 9.49, 48.39], [-2.31, 2.73, 46.83], [-0.11, 5.84, 46.83], [-6.71, 5.84, 46.83], [-4.51, 8.95, 46.83], [-2.31, 5.07, 46.83], [2.09, 6.62, 46.83], [-4.12, 11.01, 46.83], [-4.9, 6.89, 46.84], [-0.51, 8.44, 46.83], [0.28, 3.24, 46.83], [-5.8, 4.8, 45.25], [-7.61, 6.89, 45.25], [-5.8, 9.47, 45.25], [-3.22, 8.44, 45.25], [3.19, 5.84, 44.92], [-3.41, 5.84, 44.92], [-1.21, 8.95, 44.92], [0.99, 2.73, 44.92], [-1.02, 6.89, 44.6], [0.8, 4.8, 44.6], [-1.02, 2.22, 44.59], [-3.6, 3.25, 44.6], [-4.51, 8.95, 43.01], [-6.71, 5.84, 43.01], [-0.11, 5.84, 43.01], [-2.31, 2.73, 43.01], [-4.51, 11.29, 43.01], [-4.5, 6.62, 43.01], [-1.92, 4.79, 43.01], [1.7, 6.89, 43.01], [-7.1, 8.44, 43.01], [-1.92, 9.46, 43.01], [0.79, 4.8, 41.42], [-1.01, 6.89, 41.43], [-3.6, 3.25, 41.43], [-1.02, 2.22, 41.43], [-3.41, 5.84, 41.1], [3.19, 5.84, 41.1], [0.99, 2.73, 41.1], [-1.21, 8.96, 41.1], [-7.62, 6.89, 40.77], [-5.8, 4.8, 40.78], [-3.22, 8.44, 40.77], [-5.8, 9.47, 40.77], [-2.31, 2.73, 39.19], [-0.11, 5.84, 39.19], [-6.71, 5.84, 39.19], [-4.51, 8.95, 39.19], [-2.31, 5.07, 39.19], [2.09, 6.62, 39.19], [-4.12, 11.01, 39.19], [-4.9, 6.89, 39.19], [-0.51, 8.44, 39.19], [0.28, 3.24, 39.19], [-5.79, 4.78, 37.68], [-7.65, 6.89, 37.6], [-5.85, 9.49, 37.69], [-3.23, 8.45, 37.63], [3.25, 5.72, 37.35], [-3.43, 5.88, 37.2], [-1.27, 8.97, 37.21], [1.06, 2.71, 37.27], [-1.06, 6.89, 36.91], [0.8, 4.82, 37.0], [-1.01, 2.25, 36.86], [-3.62, 3.26, 36.86], [-4.33, 8.91, 35.14], [-6.71, 5.76, 35.52], [-0.11, 5.73, 35.5], [-2.24, 2.79, 35.43], [-4.71, 11.26, 35.4], [-4.64, 6.68, 35.49], [-1.9, 4.79, 35.32], [1.46, 7.07, 35.27], [-7.04, 8.57, 35.33], [-2.09, 9.61, 35.43], [0.83, 4.69, 34.02], [-1.05, 2.28, 33.71], [2.84, 6.04, 33.55], [0.98, 2.72, 33.48], [-7.85, 6.66, 33.62], [-5.5, 9.73, 33.02]], "relaxed_positions_A": [[-1.74, 6.09, 7.75], [-3.93, 11.78, 8.33], [-2.65, 9.9, 8.35], [-0.47, 9.41, 8.98], [-2.67, 7.75, 9.14], [-6.1, 5.34, 9.89], [-0.42, 7.24, 9.66], [-3.99, 10.91, 10.41], [-1.79, 9.3, 10.79], [-3.92, 8.62, 11.35], [-2.6, 6.81, 11.36], [-0.49, 6.23, 12.07], [-2.69, 10.88, 12.24], [-1.71, 8.47, 12.91], [-4.8, 4.09, 12.92], [-4.0, 7.78, 13.48], [-1.8, 6.22, 13.9], [-3.9, 11.74, 14.46], [-2.6, 9.9, 14.46], [-0.5, 9.33, 15.17], [-2.7, 7.78, 15.32], [-6.1, 5.37, 16.02], [-0.4, 7.21, 16.02], [-4.0, 10.89, 16.59], [-1.8, 9.33, 17.01], [-3.9, 8.63, 17.57], [-2.6, 6.79, 17.57], [-0.5, 6.22, 18.28], [-2.7, 10.89, 18.43], [-1.7, 8.48, 19.13], [-4.8, 4.1, 19.13], [-4.0, 7.78, 19.7], [-1.8, 6.22, 20.12], [-3.9, 11.74, 20.68], [-2.6, 9.9, 20.68], [-0.5, 9.33, 21.39], [-2.7, 7.78, 21.54], [-6.1, 5.37, 22.24], [-0.4, 7.21, 22.24], [-4.0, 10.89, 22.81], [-1.8, 9.33, 23.23], [-3.9, 8.63, 23.79], [-2.6, 6.79, 23.79], [-0.5, 6.22, 24.5], [-2.7, 10.89, 24.65], [-1.7, 8.48, 25.35], [-4.8, 4.1, 25.35], [-4.0, 7.78, 25.92], [-1.8, 6.22, 26.34], [-3.9, 11.74, 26.9], [-2.61, 9.89, 26.9], [-0.49, 9.33, 27.59], [-2.69, 7.77, 27.76], [-6.09, 5.35, 28.42], [-0.37, 7.19, 28.48], [-4.01, 10.88, 29.02], [-1.78, 9.32, 29.43], [-3.91, 8.66, 30.0], [-2.61, 6.79, 30.05], [-5.0, 6.24, 30.69], [-2.69, 10.86, 30.85], [-1.73, 8.46, 31.52], [-4.86, 4.11, 31.53], [-3.76, 7.57, 32.05], [-6.14, 6.09, 7.75], [0.47, 5.55, 8.33], [1.75, 3.68, 8.35], [-4.87, 9.41, 8.98], [-7.07, 7.75, 9.14], [2.7, 5.34, 9.89], [-4.82, 7.24, 9.66], [0.41, 4.69, 10.41], [-6.19, 9.3, 10.79], [0.48, 2.4, 11.35], [-7.0, 6.81, 11.36], [-4.89, 6.23, 12.07], [1.71, 4.66, 12.24], [-6.11, 8.47, 12.91], [-4.8, 10.31, 12.92], [0.4, 1.56, 13.48], [-6.2, 6.22, 13.9], [0.5, 5.52, 14.46], [1.8, 3.68, 14.46], [-4.9, 9.33, 15.17], [-7.09, 7.78, 15.32], [2.7, 5.37, 16.02], [-4.8, 7.21, 16.02], [0.4, 4.67, 16.59], [-6.2, 9.33, 17.01], [0.5, 2.41, 17.57], [-7.0, 6.79, 17.57], [-4.9, 6.22, 18.28], [1.7, 4.67, 18.43], [-6.1, 8.48, 19.13], [-4.8, 10.32, 19.13], [0.4, 1.56, 19.7], [-6.2, 6.22, 20.12], [0.5, 5.52, 20.68], [1.8, 3.68, 20.68], [-4.9, 9.33, 21.39], [-7.09, 7.78, 21.54], [2.7, 5.37, 22.24], [-4.8, 7.21, 22.24], [0.4, 4.67, 22.81], [-6.2, 9.33, 23.23], [0.5, 2.41, 23.79], [-7.0, 6.79, 23.79], [-4.9, 6.22, 24.5], [1.7, 4.67, 24.65], [-6.1, 8.48, 25.35], [-4.8, 10.32, 25.35], [0.4, 1.56, 25.92], [-6.2, 6.22, 26.34], [0.49, 5.52, 26.89], [1.79, 3.69, 26.9], [-4.9, 9.32, 27.59], [-7.1, 7.79, 27.74], [2.68, 5.36, 28.45], [-4.78, 7.19, 28.47], [0.41, 4.71, 29.02], [-6.2, 9.3, 29.43], [0.43, 2.41, 30.08], [-7.08, 6.77, 29.8], [3.96, 6.21, 30.68], [1.69, 4.57, 30.8], [-6.03, 8.32, 31.51], [-4.83, 10.27, 31.48], [-7.36, 6.55, 32.08], [2.65, 6.09, 7.75], [-3.93, 5.55, 8.33], [-2.65, 3.68, 8.35], [-0.47, 3.19, 8.98], [1.73, 7.75, 9.14], [-1.7, 5.34, 9.89], [-0.42, 1.02, 9.66], [-3.99, 4.69, 10.41], [-1.79, 3.08, 10.79], [0.48, 8.62, 11.35], [1.8, 6.81, 11.36], [3.91, 6.23, 12.07], [-2.69, 4.66, 12.24], [-1.71, 2.25, 12.91], [-0.4, 4.09, 12.92], [0.4, 7.78, 13.48], [2.6, 6.22, 13.9], [-3.9, 5.52, 14.46], [-2.6, 3.68, 14.46], [-0.5, 3.11, 15.17], [1.7, 7.78, 15.32], [-1.7, 5.37, 16.02], [-0.4, 0.99, 16.02], [-4.0, 4.67, 16.59], [-1.8, 3.11, 17.01], [0.5, 8.63, 17.57], [1.8, 6.79, 17.57], [3.9, 6.22, 18.28], [-2.7, 4.67, 18.43], [-1.7, 2.26, 19.13], [-0.4, 4.1, 19.13], [0.4, 7.78, 19.7], [2.6, 6.22, 20.12], [-3.9, 5.52, 20.68], [-2.6, 3.68, 20.68], [-0.5, 3.11, 21.39], [1.7, 7.78, 21.54], [-1.7, 5.37, 22.24], [-0.4, 0.99, 22.24], [-4.0, 4.67, 22.81], [-1.8, 3.11, 23.23], [0.5, 8.63, 23.79], [1.8, 6.79, 23.79], [3.9, 6.22, 24.5], [-2.7, 4.67, 24.65], [-1.7, 2.26, 25.35], [-0.4, 4.1, 25.35], [0.4, 7.78, 25.92], [2.6, 6.22, 26.34], [-3.9, 5.52, 26.9], [-2.6, 3.68, 26.92], [-0.5, 3.11, 27.64], [1.71, 7.78, 27.76], [-1.71, 5.37, 28.46], [-0.44, 0.98, 28.48], [-3.99, 4.67, 29.04], [-1.79, 3.11, 29.5], [0.53, 8.67, 29.98], [1.82, 6.79, 30.25], [-0.46, 6.3, 30.68], [-2.74, 4.69, 30.88], [-1.8, 2.34, 31.75], [-0.5, 4.2, 31.4], [0.39, 8.0, 32.14], [-7.74, 6.82, 52.76], [-5.77, 9.6, 52.77], [3.04, 5.97, 52.54], [1.13, 2.64, 52.44], [0.74, 4.74, 52.21], [-0.98, 2.31, 52.21], [-4.5, 8.98, 50.77], [-6.73, 5.84, 50.76], [-0.05, 5.69, 50.6], [-2.14, 2.74, 50.59], [-4.72, 11.44, 50.73], [-4.64, 6.72, 50.63], [-1.86, 4.76, 50.67], [1.53, 7.03, 50.9], [-7.1, 8.47, 50.61], [-2.18, 9.64, 50.68], [0.83, 4.81, 49.07], [-1.03, 6.93, 49.22], [-3.63, 3.25, 49.22], [-1.01, 2.2, 49.07], [-3.42, 5.86, 48.93], [3.28, 5.78, 48.68], [1.04, 2.7, 48.7], [-1.28, 9.01, 48.91], [-7.66, 6.89, 48.44], [-5.81, 4.8, 48.41], [-3.22, 8.46, 48.41], [-5.81, 9.51, 48.44], [-2.32, 2.75, 46.88], [-0.12, 5.86, 46.87], [-6.72, 5.86, 46.88], [-4.52, 8.97, 46.87], [-2.32, 5.08, 46.87], [2.08, 6.63, 46.88], [-4.13, 11.03, 46.87], [-4.91, 6.9, 46.88], [-0.52, 8.46, 46.88], [0.27, 3.25, 46.87], [-5.81, 4.81, 45.29], [-7.62, 6.9, 45.29], [-5.81, 9.48, 45.29], [-3.23, 8.45, 45.29], [3.18, 5.86, 44.96], [-3.42, 5.86, 44.96], [-1.22, 8.97, 44.96], [0.98, 2.75, 44.96], [-1.03, 6.9, 44.64], [0.79, 4.81, 44.64], [-1.03, 2.23, 44.64], [-3.61, 3.26, 44.64], [-4.52, 8.97, 43.05], [-6.72, 5.86, 43.05], [-0.12, 5.86, 43.05], [-2.32, 2.75, 43.05], [-4.52, 11.3, 43.05], [-4.52, 6.63, 43.05], [-1.93, 4.81, 43.05], [1.69, 6.9, 43.06], [-7.11, 8.46, 43.05], [-1.93, 9.47, 43.05], [0.78, 4.81, 41.47], [-1.02, 6.9, 41.47], [-3.61, 3.26, 41.47], [-1.03, 2.23, 41.47], [-3.42, 5.86, 41.14], [3.18, 5.86, 41.14], [0.98, 2.75, 41.14], [-1.22, 8.97, 41.14], [-7.63, 6.9, 40.82], [-5.81, 4.81, 40.82], [-3.23, 8.45, 40.82], [-5.81, 9.48, 40.82], [-2.32, 2.75, 39.23], [-0.12, 5.86, 39.23], [-6.72, 5.86, 39.23], [-4.52, 8.97, 39.23], [-2.32, 5.08, 39.23], [2.08, 6.63, 39.23], [-4.13, 11.03, 39.23], [-4.91, 6.9, 39.24], [-0.52, 8.46, 39.23], [0.27, 3.25, 39.23], [-5.8, 4.79, 37.72], [-7.64, 6.9, 37.63], [-5.84, 9.49, 37.7], [-3.24, 8.45, 37.67], [3.23, 5.75, 37.37], [-3.43, 5.89, 37.24], [-1.27, 8.98, 37.25], [1.05, 2.72, 37.32], [-1.07, 6.9, 36.98], [0.8, 4.84, 37.04], [-1.01, 2.24, 36.9], [-3.62, 3.26, 36.91], [-4.37, 8.92, 35.24], [-6.71, 5.76, 35.54], [-0.12, 5.76, 35.55], [-2.25, 2.8, 35.47], [-4.72, 11.28, 35.43], [-4.65, 6.69, 35.53], [-1.9, 4.8, 35.39], [1.46, 7.07, 35.31], [-7.06, 8.57, 35.37], [-2.1, 9.61, 35.47], [0.82, 4.68, 34.1], [-1.05, 2.29, 33.74], [2.85, 6.04, 33.58], [0.98, 2.73, 33.52], [-7.85, 6.67, 33.64], [-5.54, 9.71, 33.01]], "largest_force_eV_per_A": 0.058}, "notes_on_the_results": {"warnings": ["Alone, the slab of FeSi has states deep in its gap, as a face that isn't fully reconstructed does. Its bare levels, the dipole and the work may therefore be far from a real surface's, and so may the line-up where the crystals hardly bond.", "La₂Zr₂O₇'s bare levels, and so the dipole, are those of its partly filled plane, and may be far from a real surface's. So may the line-up, where the crystals hardly bond.", "The joined cell has next to no gap in r²SCAN, so the offsets depend on how the states there are filled.", "The joined cell has rearranged, moving an atom of Si in FeSi by 1.6 Å, and another search could end elsewhere."]}, "run_times": ["structure search with the learned potential PET-MAD and D3 (302 atoms): 952 s on 16 vCPUs (AMD EPYC).", "r²SCAN+rVV10 potentials and edges of a bulk crystal in our DFT code, 2 runs (8 to 22 atoms): 6 to 9 s each on 16 vCPUs (AMD EPYC).", "HSE06 band edges of a bulk crystal in our DFT code (8 atoms): 10 s on 16 vCPUs (AMD EPYC).", "HSE06 band edges of a bulk crystal in our DFT code (22 atoms): 13 s on 60 vCPUs (AMD EPYC).", "r²SCAN+rVV10 relaxation of a slab in our DFT code, 3 runs (110 to 302 atoms): 93 to 1,590 s each on 16 vCPUs (AMD EPYC, Intel Xeon).", "r²SCAN+rVV10 single point of a slab in our DFT code, 3 runs (110 to 302 atoms): 66 to 709 s each on 16 vCPUs (AMD EPYC, Intel Xeon)."]}